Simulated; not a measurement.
{"material": "a (001) superlattice of perovskite BaTiO₃ and BaSnO₃, with 2 and 2 planes of cations in turn, stress-free", "wanted": "its energy against competing phases", "series": ["a (001) superlattice of perovskite BaTiO₃ and another oxide, with 2 and 2 planes of cations in turn, stress-free: that oxide changes", "a (001) superlattice of perovskite BaTiO₃ and BaSnO₃, stress-free: the number of planes of each changes", "a (hkl) superlattice of perovskite BaTiO₃ and BaSnO₃, with 2 and 2 planes of cations in turn, stress-free: the layers' plane changes"], "method": "Plane-wave PAW DFT in VASP 6.6.1 (a patched build, r10), at 0 K and without spin, in a neutral periodic cell, Ba₈Ti₄Sn₄O₂₄. It has a cutoff of 600 eV, mostly the GW potentials, a correction for Pulay stress, and 8 k-points, moved a quarter of a step off Γ. The learned potential PET-MAD searched for distortions from 34 shaken starts, and PBEsol relaxed its lowest 3 minima and went on from the lowest. Each functional relaxed the atoms and the lattice itself, and went on downhill wherever a vibration at Γ was unstable, alone or with a strain, whose stiffness was taken from the learned potential. So only distortions with this cell's period were tried. Each other phase has its own search and relaxations, in a cell and on a k-mesh of its own. HSE06's energies are for the r²SCAN+rVV10 structures, as PBEsol's on a fine k-mesh plus the hybrid's change from it on a coarse one.", "definitions": "A formula unit is that of the undoped host, BaTiO₃, with its share of any added or missing atoms. Energies have no zero-point or thermal part, and no surfaces. A cell's framework is the bonds of the cations on Ti's sites, up to 1.3 times each one's mean length. The cell counts as its phase while it keeps most of the ideal framework's bonds, gains few others, and keeps roughly its shape, so it may be tilted, distorted, or rebuilt around a dopant. Coordinations are Hoppe's effective ones. Other compounds of these elements, which weren't tried, may lie lower.", "known_errors": ["These energies have no check against measurements for such oxides.", "No superlattice has a check against measurements.", "In four cases, finer k-meshes moved these energies by up to 1.5 meV per formula unit (6% of that difference), and HSE06's by up to 4 meV (1% of that one).", "The learned potential slightly favours polar forms. Of the first 135 cells that were searched again from another seed, two ended lower, by 1 and 4 meV per formula unit. "], "a_formula_unit_could_split_into": {"perovskite BaTiO₃": 0.5, "perovskite BaSnO₃": 0.5}, "its energy over the compounds into which it could split, in meV per formula unit": {"r²SCAN+rVV10": 6.3, "PBEsol": 10.0, "LDA": 17.2, "HSE06": 6.0, "methods_agree_on_the_sign": "yes"}, "each_phase_in_r²SCAN+rVV10": {"perovskite": {"space_group": "Amm2", "a_b_c_A": [4.092, 4.092, 4.028], "volume_per_formula_unit_A3": 67.46, "mean_bond_A_and_coordination": {"Ba": [2.875, 11.9], "Ti": [1.931, 4.7], "Sn": [2.055, 6.0]}, "framework's_bonds": {"ideal": 48, "lost": 0, "new": 0}, "largest_shift_from_an_ideal_site_A": 0.21, "HSE06_gap_eV": 3.41}, "perovskite BaTiO₃": {"space_group": "R3m", "a_b_c_A": [4.005, 4.005, 4.007], "volume_per_formula_unit_A3": 64.27, "mean_bond_A_and_coordination": {"Ba": [2.829, 11.9], "Ti": [1.952, 5.1]}, "framework's_bonds": {"ideal": 24, "lost": 0, "new": 0}, "largest_shift_from_an_ideal_site_A": 0.19, "HSE06_gap_eV": 3.87}, "perovskite BaSnO₃": {"space_group": "Pm-3m", "a_b_c_A": [4.121, 4.121, 4.121], "volume_per_formula_unit_A3": 69.98, "mean_bond_A_and_coordination": {"Ba": [2.914, 12.0], "Sn": [2.06, 6.0]}, "framework's_bonds": {"ideal": 24, "lost": 0, "new": 0}, "largest_shift_from_an_ideal_site_A": 0.0, "HSE06_gap_eV": 2.63}}, "run_times": ["a search with the learned potential PET-MAD, 3 runs (20 to 40 atoms): 73 to 132 s each on 16 vCPUs (AMD EPYC, Intel Xeon).", "PBEsol relaxation in VASP, 4 runs (40 atoms): 362 to 618 s each on 32 vCPUs (AMD EPYC, Intel Xeon).", "PBEsol forces on displaced atoms in VASP, 3 runs (40 atoms): 1,427 to 1,866 s each on 32 vCPUs (AMD EPYC).", "r²SCAN+rVV10 relaxation in VASP (40 atoms): 1,643 s on 32 vCPUs (Intel Xeon).", "PBEsol permittivity and Born charges by perturbation theory in VASP, 2 runs (40 atoms): 2,812 to 3,163 s each on 32 vCPUs (AMD EPYC, Intel Xeon).", "r²SCAN+rVV10 forces on displaced atoms in VASP, 4 runs (40 atoms): 898 to 1,543 s each on 32 vCPUs (AMD EPYC, Intel Xeon).", "r²SCAN+rVV10 relaxation under constant forces in VASP (40 atoms): 1,200 s on 32 vCPUs (AMD EPYC).", "r²SCAN+rVV10 levels on a fine mesh in VASP (40 atoms): 694 s on 32 vCPUs (AMD EPYC).", "PBEsol relaxation under constant forces in VASP (40 atoms): 332 s on 32 vCPUs (AMD EPYC).", "PBEsol levels on a fine mesh in VASP, 2 runs (40 atoms): 437 to 486 s each on 32 vCPUs (AMD EPYC).", "LDA relaxation in VASP (40 atoms): 602 s on 32 vCPUs (AMD EPYC).", "LDA forces on displaced atoms in VASP, 2 runs (40 atoms): 179 to 1,203 s each on 32 vCPUs (AMD EPYC, Intel Xeon).", "LDA permittivity and Born charges by perturbation theory in VASP (40 atoms): 1,653 s on 32 vCPUs (AMD EPYC).", "LDA relaxation under constant forces in VASP (40 atoms): 417 s on 32 vCPUs (AMD EPYC).", "LDA levels on a fine mesh in VASP (40 atoms): 341 s on 32 vCPUs (AMD EPYC).", "HSE06 single point in VASP, 3 runs (20 to 40 atoms): 410 to 2,579 s each on 32 vCPUs (AMD EPYC).", "dielectric-dependent hybrid single point in VASP (40 atoms): 2,673 s on 32 vCPUs (Intel Xeon).", "PBEsol relaxation in VASP, 7 runs (20 atoms): 140 to 409 s each on 16 vCPUs (AMD EPYC, Intel Xeon).", "PBEsol forces on displaced atoms in VASP, 4 runs (20 atoms): 578 to 845 s each on 16 vCPUs (AMD EPYC).", "r²SCAN+rVV10 relaxation in VASP, 2 runs (20 atoms): 628 to 1,662 s each on 16 vCPUs (AMD EPYC).", "PBEsol permittivity and Born charges by perturbation theory in VASP, 2 runs (20 atoms): 1,086 to 1,120 s each on 16 vCPUs (AMD EPYC, Intel Xeon).", "r²SCAN+rVV10 forces on displaced atoms in VASP, 4 runs (20 atoms): 716 to 1,218 s each on 16 vCPUs (AMD EPYC).", "LDA relaxation in VASP, 2 runs (20 atoms): 174 to 349 s each on 16 vCPUs (AMD EPYC, Intel Xeon).", "LDA forces on displaced atoms in VASP, 2 runs (20 atoms): 438 to 547 s each on 16 vCPUs (AMD EPYC).", "PBEsol levels on a fine mesh in VASP, 2 runs (20 atoms): 127 to 291 s each on 16 vCPUs (AMD EPYC, Intel Xeon)."]}